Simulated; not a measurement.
{"material": "Pa-3 FeS₂(100) on Pnnm FeP₂(101)", "family": "junctions of semiconductors and insulators", "design": {"substrate": "FeP2", "film": "FeS2", "fit": 1}, "method": "One abrupt interface between two stoichiometric slabs in vacuum, at 0 K, with the film strained to the substrate. Indices are on the axes of each space group's standard setting. Each crystal was relaxed beforehand in r²SCAN+rVV10 in VASP. The learned potential PET-MAD ranked its faces and endings, and with D3 chose the arrangement, and but for magnetic metals and some other magnets set the film's thinning and inner displacements and each slab's far face, which DFT holds as they are. r²SCAN+rVV10 in our DFT code (PAW, 480 eV, dipole correction) relaxed up to 6 Å on each side of the interface, and the same atoms of each slab alone, for up to three pairs of endings. The values are those of the pair with the highest work of separation less the cost of its two cuts, which is the potential's less what the bare slabs gain in DFT. Band edges are those of the unstrained bulk crystals in HSE06, plus any spin–orbit shift from r²SCAN in VASP, lined up by the atoms' potentials in each slab's middle, and followed to the interface along any field there.", "check_against_measurements": {"summary": "The valence offsets were compared with published measurements on 103 pairs, whatever face was measured, and the conduction offsets on 40, many of them derived from measured gaps. They were 0.91 and 0.93 eV off (root mean square). Half of the valence offsets were within 0.38 eV, but 19 missed by over 1 eV, and the worst by 3.9 eV. Sorted afterwards, those with a face that is said to be made neutral by a partly filled plane, or with a warning of a field, did no better than predicting no change, and those with a gap of over 6 eV were about 1.2 eV off. The work and the dipole are unchecked. About a fifth of the library was added after this comparison: most of its magnets, ordered alloys and semimetals, every crystal of over 24 atoms, and those with Pr, Nd or a noble gas.", "properties": {"valence offset": {"bar": "missed, with a mean error in a change of 0.92 eV, against a bar of 0.35 and 1.76 for predicting no change", "least_change_taken_as_resolved": "0.95 eV"}, "conduction offset": {"bar": "missed, with a mean error in a change of 0.70 eV, against a bar of 0.35 and 1.42 for predicting no change", "least_change_taken_as_resolved": "0.95 eV"}}}, "warnings": ["Nothing tests how far the two crystals would react in time, or whether this interface could be grown. Other faces, endings or oxygen contents can give very different values."], "caution": "Some of these results are doubtful; see the notes after them.", "substrate": {"formula": "FeP2", "space_group": "Pnnm", "lattice_lengths_A": [4.918, 5.621, 2.711], "face": "(101)", "cells_in_the_ending": 1, "outer_planes_before_relaxing": "P₂, Fe₂ at 0.4 Å, P₂ at 0.8 Å, P₂ at 2.4 Å", "on_the_relaxed_bare_face": "each element's outermost atom lies at a depth of 0.0 Å for P and 0.3 Å for Fe", "hse06_gap_eV": 1.61, "r2scan_rvv10_gap_without_spin_orbit_coupling_eV": 0.68, "spin_orbit_coupling_included": false, "bare_ionisation_energy_eV": 5.75, "bare_electron_affinity_eV": 4.14}, "film": {"formula": "FeS2", "space_group": "Pa-3", "lattice_lengths_A": [5.389, 5.389, 5.389], "face": "(100)", "cells_in_the_ending": 1, "outer_planes_before_relaxing": "S₂, Fe₂ at 0.6 Å, S₂ at 1.2 Å, S₂ at 2.7 Å", "on_the_relaxed_bare_face": "each element's outermost atom lies at a depth of 0.0 Å for S and 0.7 Å for Fe", "note": "The lattice lengths are the unstrained crystal's, and the bare levels the strained film's.", "hse06_gap_eV": 2.24, "r2scan_rvv10_gap_without_spin_orbit_coupling_eV": 0.92, "spin_orbit_coupling_included": false, "bare_ionisation_energy_eV": 6.47, "bare_electron_affinity_eV": 4.24}, "fit": "1 cell of FeS₂(100) on 1 of FeP₂(101), with [001] along [10-1], in 31.6 Å² and 114 atoms; the film is strained by +4.3% and +4.2% in the plane and −1.1% along its normal", "values": {"valence_offset_eV": -0.99, "conduction_offset_eV": -0.37, "work_of_separation_J_per_m2": 2.83, "shortest_distance_across_A": 2.15, "interface_dipole_eV": -0.27, "alignment": "staggered (type II), with the lower conduction edge in FeS₂ and the higher valence edge in FeP₂"}, "standard_errors": {}, "definitions": {"valence_offset_eV": "The film's valence edge less the substrate's.", "conduction_offset_eV": "The film's conduction edge less the substrate's.", "work_of_separation_J_per_m2": "The energy to part the interface into two relaxed slabs, with the film still strained.", "shortest_distance_across_A": "The shortest distance between an atom of the substrate and one of the film.", "interface_dipole_eV": "How far joining raises the film's levels against the substrate's, from where a common vacuum level puts them."}, "search": ["the learned potential PET-MAD, with D3's dispersion, relaxed 30 placings, and has a work of separation of 2.70 J/m² for this one", "FeP₂ ends, before relaxing and in one cell of its face, in P₂, Fe₂ at 0.4 Å, P₂ at 0.8 Å, P₂ at 2.4 Å", "FeS₂ ends, before relaxing and in one cell of its face, in S₂, Fe₂ at 0.6 Å, S₂ at 1.2 Å, S₂ at 2.7 Å"], "other_endings": [], "bonding": "shortest distance across 2.15 Å (S–Fe, the film's atom first); contacts within 1.17 times their covalent radii and 0.7 Å of both atoms' shortest: S–Fe 6.3 per nm² at 2.15 Å, Fe–P 6.3 per nm² at 2.28 Å", "structure": {"cell_A": [[5.616, 0.0, 0.0], [0.0, 5.621, 0.0], [0.0, 0.0, 60.48]], "symbols": "P P Fe Fe P P P P Fe Fe P P P P Fe Fe P P P P Fe Fe P P P P Fe Fe P P P P Fe Fe P P P P Fe Fe P P P P Fe Fe P P P P Fe Fe P P P P Fe Fe P P S S Fe Fe S S S S Fe Fe S S S S Fe Fe S S S S Fe Fe S S S S Fe Fe S S S S Fe Fe S S S S Fe Fe S S S S Fe Fe S S S S Fe Fe S S", "substrate_atoms": 60, "positions_from_the_learned_potential_A": [[5.4, 3.59, 7.32], [2.59, 4.85, 7.32], [0.58, 5.57, 7.67], [3.39, 2.87, 7.67], [1.34, 2.06, 7.81], [4.14, 0.76, 7.81], [4.11, 3.54, 9.56], [1.31, 4.9, 9.56], [4.84, 0.01, 9.97], [2.03, 2.8, 9.97], [5.6, 2.06, 10.35], [2.79, 0.75, 10.35], [2.81, 3.55, 11.91], [5.62, 4.89, 11.91], [3.54, 0.0, 12.32], [0.74, 2.81, 12.32], [4.28, 2.08, 12.72], [1.47, 0.73, 12.72], [1.5, 3.55, 14.28], [4.31, 4.89, 14.28], [2.24, 0.0, 14.69], [5.04, 2.81, 14.69], [2.97, 2.08, 15.09], [0.16, 0.73, 15.09], [0.19, 3.55, 16.66], [3.0, 4.89, 16.66], [0.93, 0.0, 17.06], [3.73, 2.81, 17.06], [1.66, 2.08, 17.47], [4.47, 0.73, 17.47], [4.5, 3.55, 19.03], [1.69, 4.89, 19.03], [5.23, 0.0, 19.44], [2.43, 2.81, 19.44], [0.35, 2.08, 19.84], [3.16, 0.73, 19.84], [3.19, 3.55, 21.41], [0.38, 4.89, 21.41], [3.93, 0.0, 21.81], [1.12, 2.81, 21.81], [4.66, 2.08, 22.22], [1.85, 0.73, 22.22], [1.88, 3.55, 23.78], [4.69, 4.89, 23.78], [2.62, 0.0, 24.19], [5.42, 2.81, 24.19], [3.36, 2.08, 24.57], [0.55, 0.73, 24.57], [0.62, 3.54, 26.12], [3.43, 4.89, 26.12], [1.35, 5.62, 26.54], [4.15, 2.81, 26.54], [2.09, 2.08, 26.92], [4.9, 0.73, 26.92], [4.99, 3.54, 28.43], [2.19, 4.89, 28.43], [0.09, 5.6, 28.93], [2.9, 2.82, 28.93], [0.81, 2.06, 29.26], [3.63, 0.74, 29.26], [4.98, 2.11, 53.16], [2.17, 0.7, 53.16], [4.22, 0.08, 52.49], [1.41, 2.73, 52.49], [3.62, 3.46, 52.1], [0.82, 4.97, 52.09], [0.85, 2.17, 50.52], [3.66, 0.64, 50.52], [1.5, 0.0, 49.94], [4.3, 2.81, 49.94], [2.14, 3.46, 49.34], [4.95, 4.97, 49.34], [4.93, 2.17, 47.9], [2.12, 0.64, 47.89], [4.29, 5.62, 47.29], [1.49, 2.81, 47.29], [3.66, 3.45, 46.69], [0.85, 4.98, 46.69], [0.85, 2.17, 45.23], [3.65, 0.64, 45.23], [1.48, 0.0, 44.63], [4.29, 2.81, 44.63], [2.12, 3.45, 44.03], [4.93, 4.98, 44.02], [4.93, 2.17, 42.57], [2.12, 0.64, 42.56], [4.29, 5.62, 41.96], [1.49, 2.81, 41.96], [3.66, 3.45, 41.36], [0.85, 4.98, 41.36], [0.85, 2.17, 39.9], [3.65, 0.64, 39.9], [1.48, 0.0, 39.3], [4.29, 2.81, 39.3], [2.12, 3.45, 38.7], [4.93, 4.98, 38.7], [4.93, 2.17, 37.24], [2.12, 0.64, 37.23], [4.29, 5.62, 36.63], [1.49, 2.81, 36.63], [3.66, 3.45, 36.03], [0.85, 4.98, 36.03], [0.84, 2.17, 34.58], [3.64, 0.64, 34.58], [1.49, 0.01, 33.97], [4.3, 2.8, 33.97], [2.12, 3.45, 33.4], [4.92, 4.98, 33.4], [4.94, 2.14, 31.89], [2.14, 0.67, 31.89], [4.31, 5.61, 31.26], [1.5, 2.81, 31.27], [3.54, 3.53, 30.83], [0.73, 4.89, 30.83]], "relaxed_positions_A": [[5.4, 3.59, 7.32], [2.59, 4.85, 7.32], [0.58, 5.57, 7.67], [3.39, 2.87, 7.67], [1.34, 2.06, 7.81], [4.14, 0.76, 7.81], [4.11, 3.54, 9.56], [1.31, 4.9, 9.56], [4.84, 0.01, 9.97], [2.03, 2.8, 9.97], [5.6, 2.06, 10.35], [2.79, 0.75, 10.35], [2.81, 3.55, 11.91], [5.62, 4.89, 11.91], [3.54, 0.0, 12.32], [0.74, 2.81, 12.32], [4.28, 2.08, 12.72], [1.47, 0.73, 12.72], [1.5, 3.55, 14.28], [4.31, 4.89, 14.28], [2.24, 0.0, 14.69], [5.04, 2.81, 14.69], [2.97, 2.08, 15.09], [0.16, 0.73, 15.09], [0.19, 3.55, 16.66], [3.0, 4.89, 16.66], [0.93, 0.0, 17.06], [3.73, 2.81, 17.06], [1.66, 2.08, 17.47], [4.47, 0.73, 17.47], [4.5, 3.55, 19.03], [1.69, 4.89, 19.03], [5.23, 0.0, 19.44], [2.43, 2.81, 19.44], [0.35, 2.08, 19.84], [3.16, 0.73, 19.84], [3.19, 3.55, 21.41], [0.38, 4.89, 21.41], [3.93, 0.0, 21.81], [1.12, 2.81, 21.81], [4.66, 2.08, 22.22], [1.85, 0.73, 22.22], [1.88, 3.55, 23.78], [4.69, 4.89, 23.78], [2.62, 0.0, 24.19], [5.42, 2.81, 24.19], [3.36, 2.07, 24.58], [0.55, 0.74, 24.58], [0.57, 3.55, 26.15], [3.38, 4.88, 26.15], [1.31, 5.62, 26.55], [4.12, 2.81, 26.55], [2.05, 2.08, 26.97], [4.86, 0.73, 26.97], [4.92, 3.53, 28.49], [2.11, 4.91, 28.49], [0.04, 5.6, 28.94], [2.85, 2.83, 28.94], [0.71, 2.06, 29.37], [3.52, 0.75, 29.37], [4.68, 2.11, 53.37], [1.87, 0.7, 53.37], [3.92, 0.08, 52.7], [1.11, 2.73, 52.7], [3.32, 3.47, 52.31], [0.51, 4.97, 52.3], [0.54, 2.17, 50.73], [3.35, 0.64, 50.73], [1.19, 0.0, 50.15], [4.0, 2.81, 50.15], [1.83, 3.46, 49.55], [4.64, 4.97, 49.55], [4.63, 2.17, 48.11], [1.81, 0.64, 48.1], [3.99, 5.62, 47.5], [1.18, 2.81, 47.5], [3.35, 3.45, 46.9], [0.54, 4.98, 46.9], [0.54, 2.17, 45.44], [3.35, 0.64, 45.44], [1.18, 0.0, 44.84], [3.99, 2.81, 44.84], [1.81, 3.45, 44.24], [4.63, 4.98, 44.24], [4.63, 2.17, 42.78], [1.81, 0.64, 42.77], [3.99, 5.62, 42.17], [1.18, 2.81, 42.17], [3.35, 3.45, 41.57], [0.54, 4.98, 41.57], [0.54, 2.17, 40.11], [3.35, 0.64, 40.11], [1.18, 0.0, 39.51], [3.99, 2.81, 39.51], [1.81, 3.45, 38.91], [4.63, 4.98, 38.91], [4.63, 2.17, 37.45], [1.81, 0.64, 37.45], [3.99, 5.62, 36.84], [1.18, 2.81, 36.84], [3.35, 3.45, 36.24], [0.54, 4.98, 36.24], [0.54, 2.17, 34.78], [3.34, 0.64, 34.78], [1.18, 0.0, 34.17], [3.99, 2.81, 34.17], [1.8, 3.46, 33.57], [4.61, 4.98, 33.57], [4.62, 2.14, 32.07], [1.82, 0.67, 32.07], [4.0, 5.61, 31.47], [1.19, 2.82, 31.46], [3.24, 3.54, 30.93], [0.43, 4.9, 30.93]], "largest_force_eV_per_A": 0.025}, "notes_on_the_results": {"warnings": ["The slab of FeP₂ carries a field, by which its levels are put 0.31 eV lower at the interface than in its middle. The values are less sure for that.", "Alone, the slab of FeP₂ has states deep in its gap, as a face that isn't fully reconstructed does. Its bare levels, the dipole and the work may therefore be far from a real surface's, and so may the line-up where the crystals hardly bond."]}, "run_times": ["structure search with the learned potential PET-MAD and D3 (114 atoms): 314 s on 16 vCPUs (AMD EPYC).", "r²SCAN+rVV10 potentials and edges of a bulk crystal in our DFT code, 2 runs (6 to 12 atoms): 7 to 13 s each on 16 vCPUs (AMD EPYC).", "HSE06 band edges of a bulk crystal in our DFT code, 2 runs (6 to 12 atoms): 6 to 9 s each on 16 vCPUs (AMD EPYC).", "r²SCAN+rVV10 relaxation of a slab in our DFT code, 3 runs (54 to 114 atoms): 98 to 1,764 s each on 16 vCPUs (AMD EPYC, Intel Xeon).", "r²SCAN+rVV10 single point of a slab in our DFT code, 3 runs (54 to 114 atoms): 30 to 176 s each on 16 vCPUs (AMD EPYC, Intel Xeon)."]}